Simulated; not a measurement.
{"reaction": "Ru(C6H6) + C6H5OH → RuH(OC6H5)(C6H6)", "site": "C6H5OH stands for a phenolic hydroxyl. The surface is an oxidised carbon mask, or a resist.", "fragment": "Ru(C6H6) is a fragment of the precursor Ru(C6H6)(chd), and the cost of making it is left out.", "what": "Oxidative addition. It breaks H–O, and makes Ru–H and Ru–O.", "abbreviations": {"chd": "1,3-cyclohexadiene, C6H8", "C6H6": "benzene, C6H6"}, "about": "In area-selective deposition, unwanted growth often starts at a few sites or flaws of the surface that should stay bare. This is one first reaction at such a site, of a precursor, a fragment of one, an inhibitor, a co-reactant or a by-product. The second reactant is a small molecule that stands for one site of a surface, and its other groups only cap the bonds that would go on into the solid. It's free in the gas, so it lacks the solid's stiffness, crowding and neighbouring sites, and a cap that bends round and binds can set a value or a trend. Each molecule is taken as a monomer, though some dimerise, as many of Al's do. The entropies and rates are those of two free molecules, so they don't give a chance of sticking to a surface. The reaction was listed by rule, so the same pair may react faster in another way, and its molecules may never have been made. A complex may be held by a cap, and needn't be the lowest. Formulas show which atoms were joined at the start, and no multiple bonds.", "method": {"program": "PySCF 2.15.1, in Gaussian basis sets with density fitting. Elements beyond Kr have scalar-relativistic core potentials, and lighter ones no relativity.", "search": "The learned potential OrbMol-v2 searched each molecule's shapes, conformers and spins. It sought the path from random guesses with the bonds half made, and by drawing the free molecules together, and followed each saddle down on both sides. Isomers of one complex are taken to interconvert freely.", "structures": "The lowest few forms of each molecule and the lowest path's saddles were relaxed in ωB97X-D3(BJ), in def2-TZVP with def2-SVP on C and H. So were that path's intermediates, and the reactants' complex and the deepest one where the potential binds them by over 34 kJ/mol, in one whole spin. That functional also gave the harmonic vibrations (by finite differences), the dipoles, the Mayer bond orders and the Hirshfeld charges, whose free atoms are spherical, spin-restricted Hartree–Fock ones. A structure that is marked as repeated is ωB97X-V's instead, as are its vibrations.", "energies": "Single points on those structures in def2-TZVPD, with no counterpoise correction. ωB97M-V is the main method, and each molecule has the spin that is lowest in it. Open shells are unrestricted, and so is a singlet saddle, pair's complex or molecule with a partly filled d shell, where ωB97X-D3(BJ) finds that lower. Those states were tested for stability only in that functional, from which the others start. The d⁰ molecules of Cr, Ru and Os were tested too, unless a doubt says otherwise, but are taken as open shells only where all four functionals prefer that by 8 kJ/mol or more, since exact exchange favours it. Other singlet molecules are restricted and untested. r²SCAN has no exact exchange, and usually puts barriers too low. Spin–orbit coupling is left out, but for the levels of free O, OH and halogen atoms, which are from separate first-order PBE0 runs in our DFT code.", "thermal_terms": "Ideal gases at 1 bar, of rigid rotors with unscaled harmonic vibrations, each in one conformer. The entropy of modes under about 100 cm⁻¹ is damped by Grimme's formula. All the methods share these terms.", "rates": "Transition-state theory from the free reactants over each saddle, with Eckart's tunnelling. That is in series with their meeting, as hard spheres 5 Å across, and with the products' parting, by detailed balance with such a meeting (or for a single product, with its falling apart at kT/h). They're forward rates, in the limit of high pressure, with any complex in a steady state. An error of 10 kJ/mol changes one eightfold at 300 °C. The shared entropies' error can be tenfold too, and isn't in the spread."}, "known_errors": ["Against measurements on small molecules, ωB97M-V missed three of our five marks. Its reaction enthalpies are off by 7 kJ/mol on average (8%) in 27 cases with no transition metal, which passed, and by 20 (24%) in 14 with one, which missed. Its 16 rates of abstraction are off threefold on average, which passed. Its 12 other rates are off twentyfold, and their changes between like cases by 106%, which missed. The worst are its only two of transition metals: Ti(NMe2)4 with NH3 is ten million times too slow, for no known reason, and Fe(CO)4 with H2, which changes spin, 20,000 times too fast. Its 20 activation energies are off by 7 kJ/mol (42%), which missed. In that order CCSD(T), which lacks that Ti case, is off by 6%, 16%, elevenfold, eightfold and 21%. Four more cases have no calculated rate. Nearly all the rates are of silanes and germanes, and none is of Mo, W, Ru, Rh or Ir, nor of an exchange between centres, a silylation, an addition to an oxo or a transfer of O.", "In 47 random cases with a rate, most of them small, a separate search from other random starts gave one over ten times higher in 1 (2%), by 300,000 times, and over ten times lower in 2.", "DFT refines only the potential's lowest saddle for a stage, unless that fails. ", "No site's model was checked against a measurement on a surface. So a small difference between two sites may be chance."], "molecules": {"Ru(C6H6)": {"repeated": "So it was repeated in ωB97X-V, which gave any structure and vibrations here. ", "spin": "triplet", "other_spins_over_it_kJ_mol": {"singlet, as one determinant that mixes spins (⟨S²⟩ is 1.01 in ωB97M-V), so the pure spin's gap can be twice this": {"ωB97M-V": 33.9, "PW6B95-D3(BJ)": 31.0, "PBE0-D3(BJ)": 33.7, "r²SCAN-D4": 37.4}}, "charges_e": ["Ru +0.20"], "dipole_D": 0.64, "symmetry_number": 6}, "C6H5OH": {"spin": "singlet", "reacting_bonds": ["H–O 0.96 Å, order 0.96"], "dipole_D": 1.35, "symmetry_number": 1}, "RuH(OC6H5)(C6H6)": {"search": "This form is from a further search, which started from a minimum that was met in seeking a path to it. It's 16 kJ/mol under the first search's in ωB97M-V, from which the path was sought.", "spin": "singlet", "reacting_bonds": ["Ru–H 1.59 Å, order 0.90", "Ru–O 2.12 Å, order 0.55"], "charges_e": ["Ru +0.34"], "dipole_D": 4.49, "symmetry_number": 1}}, "the_parted_bond_in_the_product": "H–O 2.50 Å, order 0.00", "reaction_enthalpy_at_298_K_kJ_mol": {"ωB97M-V": -178.7, "PW6B95-D3(BJ)": -179.3, "PBE0-D3(BJ)": -180.6, "r²SCAN-D4": -217.1, "range": "38.4 kJ/mol, 20% of their mean size", "signs": "agree"}, "of_which_zero_point_kJ_mol": 1.4, "reaction_entropy_at_298_K_J_mol_K": -184.7, "ωB97M-V_reaction_free_energy_at_1_bar_kJ_mol": {"100 °C": -109.1, "200 °C": -89.8, "300 °C": -70.6, "400 °C": -51.4}, "paths": [{"whole_spin": "singlet", "tries": 104, "path": "The lowest found. A lower one may exist.", "stages": [{"saddle_between": "the reactants' complex and the product, by descents on the potential, whose saddle is like this one", "imaginary_mode_cm-1": "1408i", "enthalpy_over_the_free_reactants_at_298_K_kJ_mol": {"ωB97M-V": -43.3, "PW6B95-D3(BJ)": -49.3, "PBE0-D3(BJ)": -55.1, "r²SCAN-D4": -88.4, "range": "45.1 kJ/mol, 76% of their mean size", "signs": "agree"}, "of_which_zero_point_kJ_mol": -5.6, "entropy_at_298_K_J_mol_K": -189.9, "parting": ["H–O 1.26 Å, order 0.45"], "forming": ["Ru–H 1.70 Å, order 0.50", "Ru–O 2.20 Å, order 0.36"], "other_bonds_between_the_two": ["Ru–C 2.10 Å, order 0.44", "Ru–C 2.27 Å, order 0.51"], "charge_on_the_first_reactants_atoms_e": 0.22, "structure_Å": "Ru 0.00 0.00 0.00; C -0.22 0.62 -2.07; H -0.94 1.34 -2.47; C -0.59 -0.76 -1.95; H -1.60 -1.06 -2.22; C 0.33 -1.72 -1.45; H 0.03 -2.77 -1.38; C 1.56 -1.28 -0.94; H 2.25 -1.98 -0.46; C 1.91 0.11 -1.00; H 2.85 0.45 -0.56; C 1.05 1.06 -1.63; H 1.34 2.11 -1.70; O 0.08 0.14 2.19; H 0.13 1.06 1.33; C -1.06 -0.46 1.75; C -1.31 -1.86 2.00; H -0.60 -2.41 2.61; C -2.42 -2.43 1.45; H -2.62 -3.49 1.62; C -3.32 -1.67 0.64; H -4.20 -2.16 0.20; C -3.13 -0.32 0.46; H -3.87 0.27 -0.09; C -1.99 0.36 1.03; H -2.08 1.43 1.24"}]}, {"whole_spin": "triplet", "tries": 208, "path": "The lowest found. A lower one may exist.", "stages": [{"saddle_between": "the reactants' complex and the product, by descents on the potential, whose saddle is like this one", "imaginary_mode_cm-1": "1011i", "enthalpy_over_the_free_reactants_at_298_K_kJ_mol": {"ωB97M-V": 21.1, "PW6B95-D3(BJ)": 13.2, "PBE0-D3(BJ)": 4.3, "r²SCAN-D4": -31.6, "range": "52.7 kJ/mol, 300% of their mean size", "signs": "differ"}, "of_which_zero_point_kJ_mol": -13.6, "entropy_at_298_K_J_mol_K": -166.8, "parting": ["H–O 1.47 Å, order 0.28"], "forming": ["Ru–H 1.70 Å, order 0.63", "Ru–O 2.59 Å, order 0.19"], "other_bonds_between_the_two": ["Ru–C 2.30 Å, order 0.31", "Ru–C 2.30 Å, order 0.38"], "charge_on_the_first_reactants_atoms_e": 0.25, "spin_on_them": 1.32, "structure_Å": "Ru 0.00 0.00 0.00; C -0.21 1.15 -1.83; H -0.86 2.00 -2.00; C -0.65 -0.16 -2.15; H -1.66 -0.32 -2.56; C 0.18 -1.27 -1.86; H -0.19 -2.29 -2.03; C 1.46 -1.07 -1.29; H 2.07 -1.93 -1.00; C 1.96 0.24 -1.07; H 2.95 0.39 -0.63; C 1.11 1.35 -1.31; H 1.45 2.36 -1.07; O 0.15 0.75 2.47; H -0.33 1.20 1.16; C 0.48 -0.51 2.19; C 1.81 -1.00 2.42; H 2.54 -0.28 2.79; C 2.12 -2.31 2.19; H 3.14 -2.66 2.37; C 1.15 -3.23 1.71; H 1.42 -4.27 1.53; C -0.14 -2.80 1.49; H -0.91 -3.50 1.16; C -0.50 -1.44 1.72; H -1.56 -1.15 1.75"}], "lowest_complexes_found": [{"what": "the reactants' complex", "enthalpy_over_the_free_reactants_at_298_K_kJ_mol": {"ωB97M-V": -104.3, "PW6B95-D3(BJ)": -108.1, "PBE0-D3(BJ)": -115.9, "r²SCAN-D4": -137.1, "range": "32.8 kJ/mol, 28% of their mean size", "signs": "agree"}, "entropy_at_298_K_J_mol_K": -150.6, "parting": ["H–O 0.96 Å, order 0.96"], "forming": ["Ru–H 3.73 Å, order 0.00", "Ru–O 3.69 Å, order 0.00"], "other_bonds_between_the_two": ["Ru–C 2.73 Å, order 0.14", "Ru–C 2.21 Å, order 0.45", "Ru–C 2.22 Å, order 0.45"], "charge_on_the_first_reactants_atoms_e": 0.08, "spin_on_them": 1.51}]}], "rates": {"whole_spin": "singlet", "°C": [100, 200, 300, 400], "log10_rate_constant_cm3_per_molecule_and_s": {"ωB97M-V": [-10.4, -11.5, -12.3, -12.7], "PW6B95-D3(BJ)": [-9.8, -10.9, -11.7, -12.3], "PBE0-D3(BJ)": [-9.6, -10.3, -11.2, -11.8], "r²SCAN-D4": [-9.6, -9.5, -9.5, -9.6], "range": [0.8, 2.0, 2.8, 3.1]}, "ωB97M-V_log10_chance_per_collision": [-0.9, -2.0, -2.8, -3.3], "ωB97M-V_limited_at_300_°C_by": "a saddle", "ωB97M-V_tunnelling_factor_at_the_highest_saddle": [1.0, 1.0, 1.0, 1.0]}, "doubts": ["Some of these results are doubtful; see the notes after them."], "notes_on_the_results": {"doubts": ["In the product the new group has bent back and binds the metal again (Ru–C 2.18 Å, order 0.29; Ru–C 2.29 Å, order 0.45), which lowers its enthalpy and entropy. A surface may not allow that, unless it's by a neighbouring group of the site itself.", "The highest saddle is also held by another of the model's groups (Ru–C 2.10 Å, order 0.44; Ru–C 2.27 Å, order 0.51). Unless that is a neighbouring group of the site itself, a surface may not offer it, so the saddle may lie too low.", "The rate is the singlet path's, which the reactants in their lowest spins can reach only by a change of spin. That crossing wasn't calculated, and can make it far slower.", "The triplet path, which the reactants enter with no crossing, gives a log10 rate constant of -16.8 at 300 °C in ωB97M-V, which is what would remain if they never crossed on the way in.", "Its highest saddle lies below the free reactants in electronic energy, where transition-state theory overstates the rate. No barrier was sought on the way into the complex before it."]}, "run_times": ["search over shapes, conformers and spins, with the learned potential OrbMol-v2, 2 runs (13 atoms): 37 to 73 s each on 4 vCPUs (AMD EPYC).", "ωB97X-D3(BJ) relaxations and vibrations, and single points in four functionals, in PySCF (13 atoms): 1,203 s on 8 vCPUs (AMD EPYC).", "ωB97X-D3(BJ) relaxations and vibrations, and single points in four functionals, in PySCF (13 atoms): 454 s on 4 vCPUs (Intel Xeon).", "search over shapes, conformers and spins, with the learned potential OrbMol-v2 (26 atoms): 150 s on 16 vCPUs (AMD EPYC).", "ωB97X-D3(BJ) relaxations and vibrations, and single points in four functionals, in PySCF, 2 runs (26 atoms): 2,826 to 4,458 s each on 16 vCPUs (AMD EPYC).", "search for a reaction's path, with the learned potential OrbMol-v2, 3 runs (26 atoms): 1,262 to 1,617 s each on 16 vCPUs (AMD EPYC).", "ωB97X-D3(BJ) saddle search and vibrations, and single points in four functionals, in PySCF, 2 runs (26 atoms): 2,491 to 3,301 s each on 16 vCPUs (AMD EPYC).", "ωB97X-D3(BJ) relaxation of a complex, its vibrations, and single points in four functionals, in PySCF (26 atoms): 3,863 s on 16 vCPUs (AMD EPYC).", "ωB97X-V relaxations and vibrations, and single points in four functionals, in PySCF (13 atoms): 893 s on 16 vCPUs (AMD EPYC)."]}